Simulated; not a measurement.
{"formula": "Cu3F8", "space_group": "P2_1/c", "property": "a calculation that gave no result", "of": {"calculation": "a fit to the energies of spin orders", "settings": {"transition": "Curie"}}, "method": {"name": "a fit to the energies of spin orders, for the crystal as relaxed in r²SCAN", "program": "The DFT code for the ground state"}, "notes": ["The remaining notes are on the crystal's structure and ground state.", "r²SCAN can choose the wrong magnetic order, or give one to a crystal that really has none."], "caution": "The crystal's structure or ground state is in some doubt; see the notes after the results.", "structure": {"cell": {"a": 5.009, "b": 11.228, "c": 5.084, "beta": 115.96}, "sites": [["Cu", "2a", 0, 0, 0], ["Cu", "4e", 0.373, 0.1853, 0.6144], ["F", "4e", -0.1009, 0.5783, 0.1497], ["F", "4e", 0.1599, 0.1843, 0.851], ["F", "4e", 0.405, 0.6975, 0.1051], ["F", "4e", 0.6205, 0.0642, 0.8473]], "relaxed_in": "r²SCAN", "starting_structure": "a guess, made by putting other elements into another crystal's structure, and relaxing or resizing it with learned potentials"}, "ground_state": {"method": "r²SCAN", "program": "dft", "energy_above_hull_meV_per_atom": 20, "magnetic_order": "ferrimagnetic"}, "notes_on_the_results": {"notes": ["The calculation in r²SCAN gave no ordering temperature. The couplings were to be fitted to the energies of collinear orders. 14 runs were made, in cells of up to 44 atoms, of which 7 are left out, for moments that changed their sizes or directions. The k-meshes have 40 to 84 points. That leaves too few to fix the couplings, so there are no values. Spins that turn over or change size with their order don't follow a Heisenberg model.", "The remaining notes are on the crystal's structure and ground state.", "The crystal's relaxation moved far from the starting structure.", "Without a U, the gap in r²SCAN of a compound with moments on an open d shell can be several times too narrow."]}, "run_times": {"this_calculation": ["r²SCAN single point, 14 runs (spin-polarised): from 14 s (22 atoms, 84 k-points) to 41 s (44 atoms, 40 k-points) on 16 vCPUs (AMD EPYC), summing to 6.0 min."]}}